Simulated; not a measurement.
{"formula": "Fr2NaGdCl6", "space_group": "Fm-3m", "property": "magnetic ground state among collinear orders", "method": {"name": "r²SCAN+rVV10", "program": "dft", "known_error": "On compounds whose moments are Gd's in our tests, it told rightly whether a magnet has a net moment or is an antiferromagnet in 74 of 88, and gave a net moment to 14 of the 68 antiferromagnets."}, "notes": ["The moments are spins alone, and a site's is that within a sphere whose radius is about 0.4 of its atom's shortest bond.", "The values with spin–orbit coupling rest on a further run, with no atom moved and the spins started along c. All the others leave it out.", "Nearly all the compounds of Fr from which the hull is built are copies of like elements' compounds, so a missing competing phase is likelier than usual.", "The gap of a halide in r²SCAN+rVV10 is typically 25 to 35% too narrow, by our tests.", "With spin–orbit coupling a gap in r²SCAN+rVV10 is usually too narrow, so it needn't be nearer the real one than the gap without."], "caution": "Some of these results are doubtful; see the notes after them.", "values": {"magnetic_order": "ferromagnetic", "kind_of_order_is_decided_in_this_method": false, "net_moment_μB_per_formula_unit": 7.0, "magnetisation_T": 0.26, "site_moments_μB": {"Gd": 6.94}, "with_spin_orbit": {"sizes_of_spin_moments_μB": {"Gd": 6.91}, "net_spin_moment_μB_per_formula_unit": 6.97}, "without_it_on_the_same_k_points": {"sizes_of_spin_moments_μB": {"Gd": 6.94}, "net_spin_moment_μB_per_formula_unit": 7.0}, "list_of_orders": [{"order": "spins opposed in 2/3 of the Gd–Gd pairs at 7.60 Å", "energy_meV_per_magnetic_atom": -0.1}, {"order": "spins opposed in half of the Gd–Gd pairs at 7.60 Å", "energy_meV_per_magnetic_atom": -0.1}, {"order": "parallel spins", "energy_meV_per_magnetic_atom": 0}]}, "structure": {"cell": {"a": 10.749}, "sites": [["Fr", "8c", 0.25, 0.25, 0.25], ["Na", "4a", 0, 0, 0], ["Gd", "4b", 0.5, 0.5, 0.5], ["Cl", "24e", 0.2532, 0, 0]], "relaxed_in": "r²SCAN+rVV10", "starting_structure": "a guess, made by putting other elements into another crystal's structure, with its cell estimated from like compounds, by learned potentials and a fit to DFT's volumes"}, "ground_state": {"method": "r²SCAN+rVV10", "program": "dft", "energy_above_hull_meV_per_atom": 0}, "notes_on_the_results": {"notes": ["By their coarse meshes of k-points, the list's energies can be several meV off.", "The magnetic order is undecided, since the lowest states are too close to rank with confidence. One of them has opposed spins and no net moment, and the values are for another. The spins lie 7.6 Å or more apart and hardly couple, so they would be paramagnetic at all but the lowest temperatures.", "This is the lowest state found from three collinear starts. The list's distances and energies, per Gd, are from rougher runs with fewer k-points, on the structure relaxed from parallel spins. With the full k-points, and relaxed only where that promised a gain, the best other state lies within 0.1 meV per Gd of it."]}}